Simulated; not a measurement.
{"formula": "Ba4LuRe2O12", "space_group": "R-3m", "property": "band gap", "method": {"name": "HSE06, without phonons or spin–orbit coupling", "program": "dft", "known_error": "We have no test on such magnets, and in our tests on 44 magnetic insulators of 3d metals HSE06 missed the measured gap by 0.7 eV on average."}, "notes": ["The least direct gap is taken within one spin.", "HSE06's band edges were sought on its k-mesh, at points where the ground state's bands lie at or near their edges, and where its own levels pointed to a narrower gap. So a place that symmetry doesn't fix is usually taken from those bands, and is only rough.", "HSE06 with spin–orbit coupling isn't set up here for magnets.", "Spin–orbit coupling, which is left out, may change this gap.", "An atomic sphere holds only a third to three quarters of a 4d or 5d ion's spin.", "Coordinates of k are in the reciprocal axes of the conventional cell.", "The remaining notes are on the crystal's structure and ground state.", "Without a U, r²SCAN can turn an insulating oxide or halide with moments into a metal.", "r²SCAN can give a metal moments that are too large, or that the real one lacks, and can choose the wrong order."], "caution": "Some of these results are doubtful; see the notes after them.", "values": {"band_gap_eV": 0.2, "gap_type": "indirect, but nearly direct", "valence_top_at": "near k = (0.35, 0.3, 0.5)", "conduction_bottom_at": "zone-boundary point k = (0, 0, 1.5)", "least_direct_gap_eV": 0.23, "least_direct_gap_at": "zone-boundary point k = (0.5, 0, 0.5)", "band_gap_with_spin_orbit_eV": null, "sizes_of_the_largest_moments_within_atomic_spheres_μB": {"Re": 0.22}}, "structure": {"cell": {"a": 5.807, "c": 28.079}, "sites": [["Ba", "6c", 0, 0, 0.1336], ["Ba", "6c", 0, 0, 0.2893], ["Lu", "3a", 0, 0, 0], ["Re", "6c", 0, 0, 0.4212], ["O", "18h", 0.1553, 0.8447, 0.622], ["O", "18h", 0.1563, 0.8437, 0.4547]], "relaxed_in": "r²SCAN", "starting_structure": "a guess, made by putting other elements into another crystal's structure, and relaxing or resizing it with learned potentials"}, "ground_state": {"method": "r²SCAN", "program": "dft", "energy_above_hull_meV_per_atom": 0, "band_gap_eV": 0.0, "band_gap_with_spin_orbit_eV": 0.0, "magnetic_order": "ferromagnetic"}, "notes_on_the_results": {"notes": ["Both edges belong to the majority spin.", "HSE06 can hold up moments and open a false gap in a compound of a 4d or 5d metal that is really a metal, as many ruthenates and molybdates are.", "The remaining notes are on the crystal's structure and ground state.", "The Re ions lie on a symmetry axis and, by a rough count from the net moment, may have their d level partly filled. Uniform strains that split it led to no clearly lower state, but no run started from a Jahn–Teller distortion that alternates from ion to ion. So r²SCAN could have missed a gap that needs such a distortion, or an order of the orbitals or charges.", "The ground state's Fermi level lies about 0.3 eV above a gap of about 2.4 eV, with 1 electron between them for every 19 atoms.", "Spin–orbit coupling takes the ground state's density of states at the Fermi level from 0.27 to 0.34 per eV per atom."]}, "run_times": {"this_property": ["HSE06 single point with band energies, 2 runs (19 atoms, 64 k-points, spin-polarised): 63 s (bands at 6 k-points) and 92 s (bands at 9 k-points) on 16 vCPUs (AMD EPYC).", "HSE06 single point with band energies (19 atoms, 64 k-points, bands at 9 k-points, spin-polarised): 63 s on 32 vCPUs (Intel Xeon).", "PBEsol+U single point, 3 runs (19 atoms, 16 k-points, spin-polarised): 21 s to 2.2 min each on 4 vCPUs (Intel Xeon), summing to 4.0 min.", "PBEsol+U search for the lowest filling of the orbitals (19 atoms, 16 k-points, spin-polarised, light settings): 5.2 min on 4 vCPUs (Intel Xeon).", "PBEsol+U single point, 3 runs (19 atoms, 16 k-points, spin-polarised): 9 to 33 s each on 4 vCPUs (Intel Xeon), summing to 58 s.", "Together these used 1.9 vCPU-hours."]}}